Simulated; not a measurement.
{"property": "local vibrational modes of a defect", "host": "SiGe, ordered as zinc blende (the real alloy is random)", "formula": "SiGe", "defect": "an interstitial F paired with an interstitial O", "symbol": "F_i–O_i", "charge": "+1", "space_group_of_the_host": "F-43m", "series": ["Local modes of an interstitial O paired with another defect, in SiGe, ordered as zinc blende (the real alloy is random)", "Local modes of F_i–O_i in SiGe, ordered as zinc blende (the real alloy is random), by charge", "Local modes of F_i–O_i(+1) across hosts"], "method": "Every value is calculated by DFT, and not measured, in the plane-wave PAW program VASP 6.6.1, and is in the meta-GGA r²SCAN unless it's under another method's name. The cell has 64 sites, on the lattice of r²SCAN in our DFT code, with a shifted 2×2×2 k-mesh, a cutoff of 500 eV and the PAW files F_GW_new, Ge_d, O_GW_new and Si. Its charge has a uniform background, and its forces no correction for that. Each run began with a rough one in PBEsol, from neutral atoms, whose mismatch in charge can set off a BRMIX warning there. The form and spin that it starts from were the lowest at this charge in HSE06, in a search of many sites, shapes and spins in our DFT code, on an earlier build, in which this charge is stable for some Fermi levels. That leaves out states whose carrier spreads into the host's bands. Such a search misses a lower form in about 4% of cases. r²SCAN relaxed that start, and moved each light atom (O#1 and F#2) by ±0.02 Å along three axes. The other force constants began as the perfect supercell's in r²SCAN, with guessed springs for new bonds. Those that a local mode needs were then calculated, by further moves along it, until at least 95% of it lay along calculated moves. That analysis is by our own code. To compare methods, r²SCAN, the screened hybrid HSE06 and the GGAs PBEsol and RPBE were each set to relax the defect in a cell of 64 sites with one k-point, and to move it there along the highest of those modes, up to three (only the highest of a degenerate set), allowing for a small change in their shape. All keep that one lattice. Each method's own would change its values. There is no dispersion term, spin–orbit coupling, temperature or zero-point expansion of the lattice.", "lab_check": "For modes of heavier atoms, r²SCAN passed a check against 45 measured lines in semiconductors, with none in an oxide. It found no mode for one. Its harmonic values of the rest were 2.0% off on average and 9% at worst, and its changes between defects in one host were 8% off, with the right sign in 269 of the 270 that were over 3%. HSE06 was about 2% off, and PBEsol and RPBE 3 to 4% too low. Over both H and heavier atoms, 45 isotope shifts were 4.6% off. Most of the measured lines were read in abstracts, reviews and tables, and no mode in a gap of the host's bands was among them.", "known_error": "No larger cell was tried in this host. In silicon, a cell of this size with this k-mesh mostly gave wavenumbers up to 3% lower than one of 216 sites, and another structure for H beside Pt or Ag. Harder PAW files at 950 eV changed 115 defects' modes by 0.5% on average and 7% at most. Moving every atom changed three defects' by at most 0.2%. A mode near a band's edge can count as local in one cell and not in another, and one can be missed if it's weakly localised, above all in a gap, or if it lies mostly on a displaced neighbour. Under 1,000 cm⁻¹ HSE06's values, which come from its forces, are now and then rough. ", "definitions": "A local mode here lies outside the perfect crystal's phonon bands (over 1% above their top, or in a gap and 2.5% clear of them), and has at least 30% of its kinetic energy on the light atoms and their neighbours. The defect's other atoms may have modes of their own, which are given apart, and only where they were calculated and lie over 2% above the bands. The point group is that of the atoms within about 3 Å of the defect, to 0.05 Å. Modes that it makes degenerate are given as one, at their mean, since the cell's shape and its k-points can split them, and can lower the point group too. Wavenumbers are harmonic unless they're called anharmonic, and are for each element's commonest isotope. Whether a mode shows in infrared absorption or Raman scattering isn't calculated. A light atom's force constants and own wavenumbers are with every other atom held, along its three principal axes, and aren't lines of a spectrum. Its quartiles are those of the wavenumbers among which its kinetic energy along that axis is shared once all atoms move. Inside the host's bands these are rough, since they rest mostly on the perfect crystal's force constants, and are no sharp lines. A small v is a vacancy.", "notes": ["The perfect host's force constants were calculated with the PAW file Ge_d_GW in place of Ge_d."], "structure_in_r²SCAN": {"shape": "One O lies between the sites, with 1 Si at 1.61 Å and 1 Ge at 1.84 Å. One F lies between the sites, with 1 Si at 1.67 Å and 1 Ge at 2.12 Å. Those two atoms are 2.44 Å apart. Of the host's other atoms, these have drawn apart: Si–Ge from 2.40 to 3.33 Å.", "point_group": "Cs", "atoms_Å": {"O#1": "0.000 0.000 0.000", "F#2": "1.452 1.447 1.329", "Si#3": "0.283 0.280 1.557", "Ge#4": "-1.231 -1.234 -0.584", "Ge#5": "2.078 2.074 -0.599", "Ge#6": "-1.233 1.707 2.640", "Ge#7": "1.710 -1.237 2.640"}, "largest_force_left_eV/Å": 0.005}, "electrons_in_r²SCAN": {"net_spin_μB": 0, "least_gap_within_one_spin_at_the_k_point_eV": 1.15, "energies_of_other_net_spins_above_it_unrelaxed_with_64_sites_and_one_k_point_eV": {"2 μB": 1.36}}, "top_of_the_host's_phonon_bands_in_r²SCAN": "416 cm⁻¹, from the force constants of a perfect cell of 216 sites.", "local_modes": [{"r²SCAN_wavenumber_cm⁻¹": 973, "degeneracy": 1, "lies": "134% above the host's phonon bands", "motion": "It mainly stretches Si#3–O#1.", "shares_of_its_kinetic_energy": {"O#1": 0.71, "Si#3": 0.29}, "moves_for_a_longest_of_1": {"O#1": "-0.32 -0.32 -0.89", "Si#3": "0.09 0.09 0.46"}, "changes_of_bonds_with_those_moves": {"O#1–Si#3": 1.46, "O#1–Ge#4": -0.74}, "direction_of_O#1's_move": "27° from a ⟨100⟩ direction", "isotopes_in_r²SCAN": [{"change": "¹⁸O in place of ¹⁶O at O#1", "wavenumber_cm⁻¹": 934, "shift_cm⁻¹": -38.9}, {"change": "³⁰Si in place of ²⁸Si at Si#3", "wavenumber_cm⁻¹": 964, "shift_cm⁻¹": -9.2}], "by_method_with_64_sites_and_one_k_point_cm⁻¹": {"r²SCAN": 969, "HSE06": 985, "PBEsol": 918, "RPBE": 912}, "methods'_range_as_%_of_their_mean": 7.7}, {"r²SCAN_wavenumber_cm⁻¹": 693, "degeneracy": 1, "lies": "67% above the host's phonon bands", "motion": "It mainly stretches Si#3–F#2.", "shares_of_its_kinetic_energy": {"F#2": 0.63, "Si#3": 0.35}, "moves_for_a_longest_of_1": {"O#1": "-0.13 -0.13 0.01", "F#2": "0.71 0.70 -0.07", "Si#3": "-0.44 -0.44 0.01"}, "changes_of_bonds_with_those_moves": {"O#1–Si#3": -0.1, "O#1–Ge#4": -0.21, "F#2–Si#3": 1.61, "F#2–Ge#5": -0.46}, "direction_of_F#2's_move": "4° from a ⟨110⟩ direction", "isotopes_in_r²SCAN": [{"change": "³⁰Si in place of ²⁸Si at Si#3", "wavenumber_cm⁻¹": 685, "shift_cm⁻¹": -8.0}], "by_method_with_64_sites_and_one_k_point_cm⁻¹": {"r²SCAN": 693, "HSE06": 694, "PBEsol": 649, "RPBE": 645}, "methods'_range_as_%_of_their_mean": 7.3}, {"r²SCAN_wavenumber_cm⁻¹": 575, "degeneracy": 1, "lies": "38% above the host's phonon bands", "motion": "It mainly stretches Ge#4–O#1.", "shares_of_its_kinetic_energy": {"O#1": 0.57, "Si#3": 0.28, "Ge#4": 0.11, "F#2": 0.02}, "moves_for_a_longest_of_1": {"O#1": "0.70 0.70 -0.10", "F#2": "0.03 0.04 -0.18", "Si#3": "-0.09 -0.09 0.51", "Ge#4": "-0.14 -0.14 -0.06"}, "changes_of_bonds_with_those_moves": {"O#1–Si#3": 0.31, "O#1–Ge#4": 1.12, "F#2–Si#3": 0.26, "F#2–Ge#5": -0.16}, "direction_of_O#1's_move": "6° from a ⟨110⟩ direction", "isotopes_in_r²SCAN": [{"change": "¹⁸O in place of ¹⁶O at O#1", "wavenumber_cm⁻¹": 556, "shift_cm⁻¹": -19.0}, {"change": "³⁰Si in place of ²⁸Si at Si#3", "wavenumber_cm⁻¹": 569, "shift_cm⁻¹": -5.4}], "by_method_with_64_sites_and_one_k_point_cm⁻¹": {"r²SCAN": 576, "HSE06": 582, "PBEsol": 550, "RPBE": 544}, "methods'_range_as_%_of_their_mean": 6.7}, {"r²SCAN_wavenumber_cm⁻¹": 302, "degeneracy": 1, "lies": "in the gap between the host's phonon bands, from 244 to 345 cm⁻¹", "shares_of_its_kinetic_energy": {"Si#3": 0.38, "F#2": 0.26, "Ge#4": 0.06, "Ge#5": 0.05, "Ge#6": 0.05, "Ge#7": 0.05, "O#1": 0.02}, "moves_for_a_longest_of_1": {"O#1": "-0.15 -0.15 0.23", "F#2": "-0.65 -0.65 0.41", "Si#3": "-0.65 -0.65 0.37", "Ge#4": "0.16 0.16 0.11", "Ge#5": "0.13 0.13 -0.13", "Ge#6": "0.17 -0.08 -0.12", "Ge#7": "-0.08 0.17 -0.11"}, "changes_of_bonds_with_those_moves": {"O#1–Ge#4": -0.37, "F#2–Ge#5": 0.94}, "direction_of_F#2's_move": "11° from a ⟨111⟩ direction", "isotopes_in_r²SCAN": [{"change": "¹⁸O in place of ¹⁶O at O#1", "wavenumber_cm⁻¹": 302, "shift_cm⁻¹": -0.3}, {"change": "³⁰Si in place of ²⁸Si at Si#3", "wavenumber_cm⁻¹": 298, "shift_cm⁻¹": -4.0}]}, {"r²SCAN_wavenumber_cm⁻¹": 271, "degeneracy": 1, "lies": "in the gap between the host's phonon bands, from 244 to 345 cm⁻¹", "shares_of_its_kinetic_energy": {"O#1": 0.27, "Si#3": 0.23, "F#2": 0.14, "Ge#7": 0.1, "Ge#6": 0.1, "Ge#4": 0.04, "Ge#5": 0.02}, "moves_for_a_longest_of_1": {"O#1": "0.32 0.32 -0.89", "F#2": "-0.15 -0.15 0.62", "Si#3": "-0.27 -0.27 -0.59", "Ge#4": "-0.11 -0.11 0.06", "Ge#5": "0.07 0.07 -0.08", "Ge#6": "-0.09 0.19 0.19", "Ge#7": "0.20 -0.10 0.19"}, "changes_of_bonds_with_those_moves": {"O#1–Ge#4": 0.27, "F#2–Ge#5": 0.78}, "direction_of_O#1's_move": "27° from a ⟨100⟩ direction", "isotopes_in_r²SCAN": [{"change": "¹⁸O in place of ¹⁶O at O#1", "wavenumber_cm⁻¹": 267, "shift_cm⁻¹": -4.2}, {"change": "³⁰Si in place of ²⁸Si at Si#3", "wavenumber_cm⁻¹": 269, "shift_cm⁻¹": -2.1}]}], "light_atoms_in_r²SCAN": [{"atom": "O#1", "neighbours_Å": {"Si#3": 1.607, "Ge#4": 1.838}, "angle_between_them_°": 123, "principal_axes": [{"axis": "0.38 0.38 0.84", "force_constant_eV/Å²": 41.9, "own_wavenumber_cm⁻¹": 844, "quartiles_cm⁻¹": [570, 970, 970]}, {"axis": "0.60 0.60 -0.54", "force_constant_eV/Å²": 11.2, "own_wavenumber_cm⁻¹": 437, "quartiles_cm⁻¹": [230, 300, 570]}, {"axis": "0.71 -0.71 0.00", "force_constant_eV/Å²": 2.25, "own_wavenumber_cm⁻¹": 196, "quartiles_cm⁻¹": [160, 180, 220]}]}, {"atom": "F#2", "neighbours_Å": {"Si#3": 1.667, "Ge#5": 2.122}, "angle_between_them_°": 123, "principal_axes": [{"axis": "-0.70 -0.70 0.09", "force_constant_eV/Å²": 23.2, "own_wavenumber_cm⁻¹": 576, "quartiles_cm⁻¹": [300, 690, 690]}, {"axis": "0.07 0.06 1.00", "force_constant_eV/Å²": 4.46, "own_wavenumber_cm⁻¹": 253, "quartiles_cm⁻¹": [250, 250, 250]}, {"axis": "-0.71 0.71 0.00", "force_constant_eV/Å²": 1.75, "own_wavenumber_cm⁻¹": 158, "quartiles_cm⁻¹": [100, 160, 170]}]}], "bonds_by_method_with_64_sites_and_one_k_point_Å": {"O#1–Si#3": {"r²SCAN": 1.608, "HSE06": 1.605, "PBEsol": 1.625, "RPBE": 1.629}, "F#2–Si#3": {"r²SCAN": 1.667, "HSE06": 1.666, "PBEsol": 1.688, "RPBE": 1.693}}, "host_crystal": {"primitive_cell_Å": ["2.7734 -2.7734 0.0000", "-2.7734 0.0000 -2.7734", "2.7734 2.7734 0.0000"], "supercell_matrices": {"64 sites": [[2, 4, 2], [2, 0, 2], [2, 0, -2]]}}, "run_times": ["r²SCAN relaxation, force constants and local modes, in VASP, in the small cell, on a 2×2×2 k-mesh (66 atoms): 6,434 s on 32 vCPUs (AMD EPYC).", "r²SCAN relaxation and displacements, in VASP, in the small cell (66 atoms): 1,691 s on 16 vCPUs (Intel Xeon).", "HSE06 relaxation and displacements, in VASP, in the small cell (66 atoms): 2,614 s on 32 vCPUs (AMD EPYC).", "PBEsol relaxation and displacements, in VASP, in the small cell (66 atoms): 709 s on 16 vCPUs (Intel Xeon).", "RPBE relaxation and displacements, in VASP, in the small cell (66 atoms): 983 s on 16 vCPUs (AMD EPYC).", "r²SCAN single point at another spin, in VASP, in the small cell (66 atoms): 218 s on 16 vCPUs (AMD EPYC)."]}